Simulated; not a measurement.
{"reaction": "RhF6 + Ga(CH3)3 → Rh(CH3)F5 + Ga(CH3)2F", "what": "Exchange of ligands in the gas: F on Rh changes places with CH3 on the Ga of Ga(CH3)3.", "about": "One reaction of two uncharged molecules in the gas. The first is a precursor for atomic layer or chemical vapour deposition, a fragment of one or the product of its earlier exchanges, and the other a co-reactant, etchant, by-product or radical that it may meet. Such reactions run where doses overlap, and are only analogues of those on a surface. The reaction was listed by rule, so the same pair may react faster in another way, and its molecules may never have been made. Each is taken as a monomer, though some, such as BH3 and many of Al's, dimerise. Formulas show which atoms are joined, and no multiple bonds.", "method": {"program": "PySCF 2.15.1, in Gaussian basis sets with density fitting. Elements beyond Kr have scalar-relativistic core potentials, and lighter ones no relativity.", "search": "The learned potential OrbMol-v2 searched each molecule's shapes, conformers and spins. It sought the path from random guesses with the bonds half made, and by drawing the free molecules together, and followed each saddle down on both sides. Isomers of one complex are taken to interconvert freely.", "structures": "The lowest few forms of each molecule and the lowest path's saddles were relaxed in ωB97X-D3(BJ), in def2-TZVP with def2-SVP on C and H. So were that path's intermediates, and the reactants' complex and the deepest one where the potential binds them by over 34 kJ/mol, in one whole spin. That functional also gave the harmonic vibrations (by finite differences), the dipoles, the Mayer bond orders and the Hirshfeld charges, whose free atoms are spherical, spin-restricted Hartree–Fock ones.", "energies": "Single points on those structures in def2-TZVPD, with no counterpoise correction. ωB97M-V is the main method, and each molecule has the spin that is lowest in it. Open shells are unrestricted, and so is a singlet saddle, pair's complex or molecule with a partly filled d shell, where ωB97X-D3(BJ) finds that lower. Those states were tested for stability only in that functional, from which the others start. The d⁰ molecules of Cr, Ru and Os were tested too, unless a doubt says otherwise, but are taken as open shells only where all four functionals prefer that by 8 kJ/mol or more, since exact exchange favours it. Other singlet molecules are restricted and untested. r²SCAN has no exact exchange, and usually puts barriers too low. Spin–orbit coupling is left out, but for the levels of free O, OH and halogen atoms, which are from separate first-order PBE0 runs in our DFT code.", "CCSD(T)": "On restricted Hartree–Fock orbitals with a frozen core, in def2-TZVPP, plus MP2's change on going to def2-QZVPP. It isn't extrapolated to a complete basis. Transition metals' outer s and p shells, and the d shells of Ga to Br and In to I, are correlated in these valence bases with no counterpoise correction, which overbinds their saddles and complexes (by up to 26 kJ/mol, or 39%, in a few tests in MP2).", "thermal_terms": "Ideal gases at 1 bar, of rigid rotors with unscaled harmonic vibrations, each in one conformer. The entropy of modes under about 100 cm⁻¹ is damped by Grimme's formula. All the methods share these terms."}, "known_errors": ["Against measurements on small molecules, ωB97M-V missed three of our five marks. Its reaction enthalpies are off by 7 kJ/mol on average (8%) in 27 cases with no transition metal, which passed, and by 20 (24%) in 14 with one, which missed. Its 16 rates of abstraction are off threefold on average, which passed. Its 12 other rates are off twentyfold, and their changes between like cases by 106%, which missed. The worst are its only two of transition metals: Ti(NMe2)4 with NH3 is ten million times too slow, for no known reason, and Fe(CO)4 with H2, which changes spin, 20,000 times too fast. Its 20 activation energies are off by 7 kJ/mol (42%), which missed. In that order CCSD(T), which lacks that Ti case, is off by 6%, 16%, elevenfold, eightfold and 21%. Four more cases have no calculated rate. Nearly all the rates are of silanes and germanes, and none is of Mo, W, Ru, Rh or Ir, nor of an exchange between centres, a silylation, an addition to an oxo or a transfer of O.", "In 47 random cases with a rate, most of them small, a separate search from other random starts gave one over ten times higher in 1 (2%), by 300,000 times, and over ten times lower in 2.", "DFT refines only the potential's lowest saddle for a stage, unless that fails. "], "caution": "Some of these results are doubtful; see the notes after them.", "molecules": {"RhF6": {"spin": "quartet", "reacting_bonds": ["Rh–F 1.81 Å, order 0.90"], "charges_e": ["Rh +1.05"], "dipole_D": 0.0, "symmetry_number": 24}, "Ga(CH3)3": {"spin": "singlet", "reacting_bonds": ["Ga–C 1.97 Å, order 1.03"], "charges_e": ["Ga +0.52"], "dipole_D": 0.0, "symmetry_number": 6}, "Rh(CH3)F5": {"spin": "quartet", "reacting_bonds": ["Rh–C 2.12 Å, order 0.80"], "charges_e": ["Rh +0.90"], "dipole_D": 4.8, "symmetry_number": 1}, "Ga(CH3)2F": {"spin": "singlet", "reacting_bonds": ["Ga–F 1.78 Å, order 0.93"], "charges_e": ["Ga +0.59"], "dipole_D": 2.86, "symmetry_number": 2}}, "reaction_enthalpy_at_298_K_kJ_mol": {"ωB97M-V": -220.6, "PW6B95-D3(BJ)": -211.2, "PBE0-D3(BJ)": -192.8, "r²SCAN-D4": -160.5, "CCSD(T)": -213.4, "range": "60.1 kJ/mol, 30% of their mean size", "signs": "agree"}, "of_which_zero_point_kJ_mol": 0.1, "reaction_entropy_at_298_K_J_mol_K": 42.2, "ωB97M-V_reaction_free_energy_at_1_bar_kJ_mol": {"100 °C": -236.4, "200 °C": -240.8, "300 °C": -245.3, "400 °C": -249.8}, "doubts": ["Some of these results are doubtful; see the notes after them."], "notes_on_the_results": {"caution": ["No doublet minimum was found for Rh(CH3)F5. In ωB97X-D3(BJ) every such start rearranged, the best to a form at least 264 kJ/mol lower, in which a new C–F bond has formed and a ligand has left the Rh. So the values below are for a high-lying quartet, and not for what the pair would really form."], "doubts": ["CCSD(T) is unsure for Rh(CH3)F5, whose T1 diagnostic is 0.060.", "In ωB97X-D3(BJ) Rh(CH3)F5 has a doublet form at least 264 kJ/mol lower, in which a new C–F bond has formed and a ligand has left the Rh, so it may not last.", "A stage of the quartet path has no saddle in DFT, and its rate takes that stage to be no bottleneck.", "Its highest saddle lies below the free reactants in electronic energy, where transition-state theory overstates the rate. No barrier was sought on the way into the complex before it.", "At 100 °C and 1 bar a complex's free energy in ωB97M-V is 250 kJ/mol under both the free reactants' and the products'. So once collisions have cooled it the pair can be held there, and the products may come far more slowly than this rate, which counts only free reactants."]}, "run_times": ["search over shapes, conformers and spins, with the learned potential OrbMol-v2, 4 runs (7 to 13 atoms): 19 to 32 s each on 4 vCPUs (AMD EPYC, Intel Xeon).", "ωB97X-D3(BJ) relaxations and vibrations, and single points in four functionals, in PySCF (7 atoms): 8,030 s on 16 vCPUs (AMD EPYC).", "ωB97X-D3(BJ) relaxations and vibrations, and single points in four functionals, in PySCF, 2 runs (10 to 13 atoms): 203 to 341 s each on 4 vCPUs (AMD EPYC, Intel Xeon).", "ωB97X-D3(BJ) relaxations and vibrations, and single points in four functionals, in PySCF (10 atoms): 1,330 s on 8 vCPUs (AMD EPYC).", "search for a reaction's path, with the learned potential OrbMol-v2, 2 runs (20 atoms): 1,222 to 1,644 s each on 16 vCPUs (AMD EPYC).", "ωB97X-D3(BJ) saddle search and vibrations, and single points in four functionals, in PySCF, 2 runs (20 atoms): 9,969 to 33,692 s each on 16 vCPUs (AMD EPYC).", "ωB97X-D3(BJ) relaxation of a complex, its vibrations, and single points in four functionals, in PySCF, 3 runs (20 atoms): 4,896 to 7,744 s each on 16 vCPUs (AMD EPYC, Intel Xeon).", "CCSD(T) in a triple-zeta basis, and MP2 in that and a quadruple-zeta one, in PySCF (7 atoms): 4,445 s on 16 vCPUs (AMD EPYC).", "CCSD(T) in a triple-zeta basis, and MP2 in that and a quadruple-zeta one, in PySCF, 2 runs (10 to 13 atoms): 202 to 567 s each on 8 vCPUs (AMD EPYC, Intel Xeon).", "CCSD(T) in a triple-zeta basis, and MP2 in that and a quadruple-zeta one, in PySCF (10 atoms): 11,598 s on 32 vCPUs (AMD EPYC)."]}